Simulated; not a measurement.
{"reaction": "HfCl4 + SiH3N(CH3)2 → Hf(N(CH3)2)Cl3 + SiH3Cl", "what": "Exchange of ligands in the gas: Cl on Hf changes places with N(CH3)2 on the Si of SiH3N(CH3)2.", "about": "One reaction of two uncharged molecules in the gas. The first is a precursor for atomic layer or chemical vapour deposition, a fragment of one or the product of its earlier exchanges, and the other a co-reactant, etchant, by-product or radical that it may meet. Such reactions run where doses overlap, and are only analogues of those on a surface. The reaction was listed by rule, so the same pair may react faster in another way, and its molecules may never have been made. Each is taken as a monomer, though some, such as BH3 and many of Al's, dimerise. Formulas show which atoms are joined, and no multiple bonds.", "method": {"program": "PySCF 2.15.1, in Gaussian basis sets with density fitting. Elements beyond Kr have scalar-relativistic core potentials, and lighter ones no relativity.", "search": "The learned potential OrbMol-v2 searched each molecule's shapes, conformers and spins. It sought the path from random guesses with the bonds half made, and by drawing the free molecules together, and followed each saddle down on both sides. Isomers of one complex are taken to interconvert freely.", "structures": "The lowest few forms of each molecule and the lowest path's saddles were relaxed in ωB97X-D3(BJ), in def2-TZVP with def2-SVP on C and H. So were that path's intermediates, and the reactants' complex and the deepest one where the potential binds them by over 34 kJ/mol, in one whole spin. That functional also gave the harmonic vibrations (by finite differences), the dipoles, the Mayer bond orders and the Hirshfeld charges, whose free atoms are spherical, spin-restricted Hartree–Fock ones.", "energies": "Single points on those structures in def2-TZVPD, with no counterpoise correction. ωB97M-V is the main method, and each molecule has the spin that is lowest in it. Open shells are unrestricted, and so is a singlet saddle, pair's complex or molecule with a partly filled d shell, where ωB97X-D3(BJ) finds that lower. Those states were tested for stability only in that functional, from which the others start. The d⁰ molecules of Cr, Ru and Os were tested too, unless a doubt says otherwise, but are taken as open shells only where all four functionals prefer that by 8 kJ/mol or more, since exact exchange favours it. Other singlet molecules are restricted and untested. r²SCAN has no exact exchange, and usually puts barriers too low. Spin–orbit coupling is left out, but for the levels of free O, OH and halogen atoms, which are from separate first-order PBE0 runs in our DFT code.", "CCSD(T)": "On restricted Hartree–Fock orbitals with a frozen core, in def2-TZVPP, plus MP2's change on going to def2-QZVPP. It isn't extrapolated to a complete basis. Transition metals' outer s and p shells, and the d shells of Ga to Br and In to I, are correlated in these valence bases with no counterpoise correction, which overbinds their saddles and complexes (by up to 26 kJ/mol, or 39%, in a few tests in MP2).", "thermal_terms": "Ideal gases at 1 bar, of rigid rotors with unscaled harmonic vibrations, each in one conformer. The entropy of modes under about 100 cm⁻¹ is damped by Grimme's formula. All the methods share these terms.", "rates": "Transition-state theory from the free reactants over each saddle, with Eckart's tunnelling. That is in series with their meeting, as hard spheres 5 Å across, and with the products' parting, by detailed balance with such a meeting (or for a single product, with its falling apart at kT/h). They're forward rates, in the limit of high pressure, with any complex in a steady state. An error of 10 kJ/mol changes one eightfold at 300 °C. The shared entropies' error can be tenfold too, and isn't in the spread."}, "known_errors": ["Against measurements on small molecules, ωB97M-V missed three of our five marks. Its reaction enthalpies are off by 7 kJ/mol on average (8%) in 27 cases with no transition metal, which passed, and by 20 (24%) in 14 with one, which missed. Its 16 rates of abstraction are off threefold on average, which passed. Its 12 other rates are off twentyfold, and their changes between like cases by 106%, which missed. The worst are its only two of transition metals: Ti(NMe2)4 with NH3 is ten million times too slow, for no known reason, and Fe(CO)4 with H2, which changes spin, 20,000 times too fast. Its 20 activation energies are off by 7 kJ/mol (42%), which missed. In that order CCSD(T), which lacks that Ti case, is off by 6%, 16%, elevenfold, eightfold and 21%. Four more cases have no calculated rate. Nearly all the rates are of silanes and germanes, and none is of Mo, W, Ru, Rh or Ir, nor of an exchange between centres, a silylation, an addition to an oxo or a transfer of O.", "In 47 random cases with a rate, most of them small, a separate search from other random starts gave one over ten times higher in 1 (2%), by 300,000 times, and over ten times lower in 2.", "DFT refines only the potential's lowest saddle for a stage, unless that fails. "], "molecules": {"HfCl4": {"spin": "singlet", "reacting_bonds": ["Hf–Cl 2.31 Å, order 1.17"], "charges_e": ["Hf +0.66"], "dipole_D": 0.0, "symmetry_number": 12}, "SiH3N(CH3)2": {"spin": "singlet", "reacting_bonds": ["Si–N 1.72 Å, order 1.11"], "charges_e": ["Si +0.34"], "dipole_D": 1.06, "symmetry_number": 1}, "Hf(N(CH3)2)Cl3": {"spin": "singlet", "reacting_bonds": ["Hf–N 1.98 Å, order 1.20"], "charges_e": ["Hf +0.66"], "dipole_D": 3.46, "symmetry_number": 1}, "SiH3Cl": {"spin": "singlet", "reacting_bonds": ["Si–Cl 2.05 Å, order 1.13"], "charges_e": ["Si +0.34"], "dipole_D": 1.34, "symmetry_number": 3}}, "reaction_enthalpy_at_298_K_kJ_mol": {"ωB97M-V": 22.8, "PW6B95-D3(BJ)": 21.9, "PBE0-D3(BJ)": 20.9, "r²SCAN-D4": 21.8, "CCSD(T)": 19.0, "range": "3.8 kJ/mol, 18% of their mean size", "signs": "agree"}, "of_which_zero_point_kJ_mol": -1.2, "reaction_entropy_at_298_K_J_mol_K": 3.6, "ωB97M-V_reaction_free_energy_at_1_bar_kJ_mol": {"100 °C": 21.8, "200 °C": 21.9, "300 °C": 22.1, "400 °C": 22.4}, "paths": [{"whole_spin": "singlet", "tries": 192, "path": "The lowest found. A lower one may exist.", "stages": [{"imaginary_mode_cm-1": "105i", "enthalpy_over_the_free_reactants_at_298_K_kJ_mol": {"ωB97M-V": 20.6, "PW6B95-D3(BJ)": 19.6, "PBE0-D3(BJ)": 20.2, "r²SCAN-D4": 25.6, "CCSD(T)": 20.6, "range": "6.0 kJ/mol, 28% of their mean size", "signs": "agree"}, "of_which_zero_point_kJ_mol": 5.4, "entropy_at_298_K_J_mol_K": -183.5, "parting": ["Hf–Cl 2.70 Å, order 0.36", "Si–N 2.38 Å, order 0.30"], "forming": ["Hf–N 2.07 Å, order 0.85", "Si–Cl 2.15 Å, order 0.86"], "charge_on_the_first_reactants_atoms_e": -0.04, "structure_Å": "Hf 0.00 0.00 0.00; Cl -1.35 1.81 0.67; Cl -2.30 -1.39 0.29; Cl 0.96 -1.41 1.60; Cl 1.87 1.20 -0.75; C 0.82 -1.54 -2.51; H 1.37 -0.76 -3.08; H 1.52 -1.99 -1.79; H 0.49 -2.32 -3.21; N -0.32 -0.97 -1.81; C -1.19 -0.20 -2.71; H -1.61 -0.85 -3.50; H -2.04 0.24 -2.15; H -0.63 0.62 -3.19; Si -1.54 -2.87 -1.07; H -0.18 -3.32 -0.74; H -1.96 -2.74 -2.48; H -2.43 -3.95 -0.55"}], "lowest_complexes_found": [{"what": "the reactants' complex", "enthalpy_over_the_free_reactants_at_298_K_kJ_mol": {"ωB97M-V": -80.2, "PW6B95-D3(BJ)": -75.5, "PBE0-D3(BJ)": -71.7, "r²SCAN-D4": -67.1, "range": "13.1 kJ/mol, 18% of their mean size", "signs": "agree"}, "entropy_at_298_K_J_mol_K": -179.9, "parting": ["Hf–Cl 2.36 Å, order 1.02", "Si–N 1.80 Å, order 0.84"], "forming": ["Hf–N 2.42 Å, order 0.37", "Si–Cl 3.23 Å, order 0.05"], "charge_on_the_first_reactants_atoms_e": -0.18}]}], "rates": {"°C": [100, 200, 300, 400], "log10_rate_constant_cm3_per_molecule_and_s": {"ωB97M-V": [-18.9, -18.1, -17.6, -17.2], "PW6B95-D3(BJ)": [-18.8, -18.0, -17.5, -17.1], "PBE0-D3(BJ)": [-18.9, -18.1, -17.6, -17.2], "r²SCAN-D4": [-19.6, -18.7, -18.1, -17.6], "CCSD(T)": [-18.9, -18.1, -17.6, -17.2], "range": [0.8, 0.7, 0.6, 0.5]}, "ωB97M-V_log10_chance_per_collision": [-9.4, -8.7, -8.2, -7.8], "ωB97M-V_limited_at_300_°C_by": "a saddle", "ωB97M-V_tunnelling_factor_at_the_highest_saddle": [1.0, 1.0, 1.0, 1.0]}, "run_times": ["search over shapes, conformers and spins, with the learned potential OrbMol-v2, 4 runs (5 to 13 atoms): 12 to 24 s each on 4 vCPUs (AMD EPYC).", "ωB97X-D3(BJ) relaxations and vibrations, and single points in four functionals, in PySCF, 2 runs (5 to 13 atoms): 181 to 682 s each on 8 vCPUs (AMD EPYC).", "ωB97X-D3(BJ) relaxations and vibrations, and single points in four functionals, in PySCF, 2 runs (5 to 13 atoms): 37 to 245 s each on 4 vCPUs (AMD EPYC).", "search for a reaction's path, with the learned potential OrbMol-v2, 2 runs (18 atoms): 512 to 794 s each on 16 vCPUs (AMD EPYC).", "ωB97X-D3(BJ) saddle search and vibrations, and single points in four functionals, in PySCF (18 atoms): 1,387 s on 16 vCPUs (AMD EPYC).", "ωB97X-D3(BJ) relaxation of a complex, its vibrations, and single points in four functionals, in PySCF (18 atoms): 1,161 s on 16 vCPUs (AMD EPYC).", "CCSD(T) in a triple-zeta basis, and MP2 in that and a quadruple-zeta one, in PySCF (18 atoms): 8,832 s on 32 vCPUs (Intel Xeon).", "CCSD(T) in a triple-zeta basis, and MP2 in that and a quadruple-zeta one, in PySCF, 2 runs (5 to 13 atoms): 256 to 349 s each on 8 vCPUs (AMD EPYC).", "CCSD(T) in a triple-zeta basis, and MP2 in that and a quadruple-zeta one, in PySCF (13 atoms): 1,802 s on 16 vCPUs (AMD EPYC).", "CCSD(T) in a triple-zeta basis, and MP2 in that and a quadruple-zeta one, in PySCF (5 atoms): 24 s on 4 vCPUs (AMD EPYC)."]}